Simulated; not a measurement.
{"series": "Adsorption of Si2H6 on monoclinic HfO₂(001)", "what_changes": "how the surface is ended", "about": "These values are gathered from the members' own records, and the series may have further members that aren't given here. A pair of members is compared in the methods that have both. The methods disagree on it if two put it in opposite orders, each by more than any stated margin, and it's otherwise too close to tell if one is within that margin. Signs are counted likewise. A percentage is null where the mean size is within the margin. Agreement between methods doesn't show that they're right.", "quantities": [{"quantity": "adsorption energy, in eV", "methods_and_checks": ["Plane-wave PAW DFT, with one adsorbate in a periodic slab's cell. A learned potential proposed the poses, r²SCAN+rVV10 relaxed the best, and the other functionals took its lowest structure, which they relaxed again on metals and left as it was elsewhere, so another form may be lower in them. Each value is for the lowest structure found in which the adsorbate stays whole, counted from the clean slab and the free adsorbate, and is negative for binding. A member that reacted in every start, or in effect in its lowest structure, is missing. Reactions weren't searched for and no barrier was calculated, so a member with no remark on a lower product may be only metastable too. Members can also differ in their cell, as each one's coverage shows, and unlike surfaces in their slab's thickness and in how fully they're ended."], "members": [{"member": "bare monoclinic HfO₂(001)", "note": "0.9 per nm²; Si bonded to the surface's O at 1.70 Å, with 1 Hf–O bond of the slab opened; counted from a metastable form of the clean slab; the search also met a lower product of a reaction, at -2.13 eV in r²SCAN+rVV10; its class is unchecked against measurements", "r²SCAN+rVV10": -1.7, "rev-vdW-DF2": -1.32, "RPBE-D3": -1.1, "HSE06-D3": -1.91, "ωB97M-V": -1.62}, {"member": "fluorinated monoclinic HfO₂(001), with 7.6 bridging F per nm²", "note": "0.9 per nm²; H bonded to the surface's Hf at 2.24 Å; counted from a metastable form of the clean slab; its class is unchecked against measurements", "r²SCAN+rVV10": -0.6, "rev-vdW-DF2": -0.5, "RPBE-D3": -0.48, "HSE06-D3": -0.72, "ωB97M-V": -0.66}, {"member": "aminated monoclinic HfO₂(001), with 3.8 bridging NH₂ and 3.8 bridging OH per nm²", "note": "0.9 per nm²; H partly bonded to the surface's Hf at 2.53 Å; counted from a metastable form of the clean slab; its class is unchecked against measurements", "r²SCAN+rVV10": -0.5, "rev-vdW-DF2": -0.41, "RPBE-D3": -0.48, "HSE06-D3": -0.64, "ωB97M-V": -0.58}, {"member": "hydroxylated monoclinic HfO₂(001), with 7.6 bridging OH per nm²", "note": "0.9 per nm²; H partly bonded to the surface's Hf at 2.50 Å; its class is unchecked against measurements", "r²SCAN+rVV10": -0.5, "rev-vdW-DF2": -0.41, "RPBE-D3": -0.45, "HSE06-D3": -0.62, "ωB97M-V": -0.56}], "agreement": {"margin": 0.05, "all methods": {"on_each_member's_sign": {"agree": 4, "disagree": 0}, "on_each_pair's_order": {"agree": 3, "disagree": 0, "too_close_to_tell": 3}}, "rev-vdW-DF2 against r²SCAN+rVV10": {"on_each_member's_sign": {"agree": 4, "disagree": 0}, "on_each_pair's_order": {"agree": 5, "disagree": 0, "too_close_to_tell": 1}, "mean_difference": 0.165, "mean_absolute_difference_as_percent_of_the_mean_size": 20.0, "mean_absolute_difference_in_changes_between_members_as_percent_of_their_mean_size": 23.8}, "RPBE-D3 against r²SCAN+rVV10": {"on_each_member's_sign": {"agree": 4, "disagree": 0}, "on_each_pair's_order": {"agree": 3, "disagree": 0, "too_close_to_tell": 3}, "mean_difference": 0.197, "mean_absolute_difference_as_percent_of_the_mean_size": 23.9, "mean_absolute_difference_in_changes_between_members_as_percent_of_their_mean_size": 48.9}, "HSE06-D3 against r²SCAN+rVV10": {"on_each_member's_sign": {"agree": 4, "disagree": 0}, "on_each_pair's_order": {"agree": 5, "disagree": 0, "too_close_to_tell": 1}, "mean_difference": -0.147, "mean_absolute_difference_as_percent_of_the_mean_size": 17.9, "mean_absolute_difference_in_changes_between_members_as_percent_of_their_mean_size": 7.8}, "ωB97M-V against r²SCAN+rVV10": {"on_each_member's_sign": {"agree": 4, "disagree": 0}, "on_each_pair's_order": {"agree": 5, "disagree": 0, "too_close_to_tell": 1}, "mean_difference": -0.03, "mean_absolute_difference_as_percent_of_the_mean_size": 8.5, "mean_absolute_difference_in_changes_between_members_as_percent_of_their_mean_size": 13.0}}}]}